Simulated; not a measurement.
{"reaction": "WH2Cp2 + (CH3)3CNH2 → WH((CH3)3CNH)Cp2 + H2", "what": "Protolysis in the gas: the (CH3)3CNH of (CH3)3CNH2 takes the place of H on W, and that leaves with its H.", "abbreviations": {"Cp": "cyclopentadienyl, C5H5"}, "about": "One reaction of two uncharged molecules in the gas. The first is a precursor for atomic layer or chemical vapour deposition, a fragment of one or the product of its earlier exchanges, and the other a co-reactant, etchant, by-product or radical that it may meet. Such reactions run where doses overlap, and are only analogues of those on a surface. The reaction was listed by rule, so the same pair may react faster in another way, and its molecules may never have been made. Each is taken as a monomer, though some, such as BH3 and many of Al's, dimerise. Formulas show which atoms are joined, and no multiple bonds.", "method": {"program": "PySCF 2.15.1, in Gaussian basis sets with density fitting. Elements beyond Kr have scalar-relativistic core potentials, and lighter ones no relativity.", "search": "The learned potential OrbMol-v2 searched each molecule's shapes, conformers and spins. It sought the path from random guesses with the bonds half made, and by drawing the free molecules together, and followed each saddle down on both sides. Isomers of one complex are taken to interconvert freely.", "structures": "The lowest few forms of each molecule and the lowest path's saddles were relaxed in ωB97X-D3(BJ), in def2-TZVP with def2-SVP on C and H. So were that path's intermediates, and the reactants' complex and the deepest one where the potential binds them by over 34 kJ/mol, in one whole spin. That functional also gave the harmonic vibrations (by finite differences), the dipoles, the Mayer bond orders and the Hirshfeld charges, whose free atoms are spherical, spin-restricted Hartree–Fock ones.", "energies": "Single points on those structures in def2-TZVPD, with no counterpoise correction. ωB97M-V is the main method, and each molecule has the spin that is lowest in it. Open shells are unrestricted, and so is a singlet saddle, pair's complex or molecule with a partly filled d shell, where ωB97X-D3(BJ) finds that lower. Those states were tested for stability only in that functional, from which the others start. The d⁰ molecules of Cr, Ru and Os were tested too, unless a doubt says otherwise, but are taken as open shells only where all four functionals prefer that by 8 kJ/mol or more, since exact exchange favours it. Other singlet molecules are restricted and untested. r²SCAN has no exact exchange, and usually puts barriers too low. Spin–orbit coupling is left out, but for the levels of free O, OH and halogen atoms, which are from separate first-order PBE0 runs in our DFT code.", "thermal_terms": "Ideal gases at 1 bar, of rigid rotors with unscaled harmonic vibrations, each in one conformer. The entropy of modes under about 100 cm⁻¹ is damped by Grimme's formula. All the methods share these terms.", "rates": "Transition-state theory from the free reactants over each saddle, with Eckart's tunnelling. That is in series with their meeting, as hard spheres 5 Å across, and with the products' parting, by detailed balance with such a meeting (or for a single product, with its falling apart at kT/h). They're forward rates, in the limit of high pressure, with any complex in a steady state. An error of 10 kJ/mol changes one eightfold at 300 °C. The shared entropies' error can be tenfold too, and isn't in the spread."}, "known_errors": ["Against measurements on small molecules, ωB97M-V missed three of our five marks. Its reaction enthalpies are off by 7 kJ/mol on average (8%) in 27 cases with no transition metal, which passed, and by 20 (24%) in 14 with one, which missed. Its 16 rates of abstraction are off threefold on average, which passed. Its 12 other rates are off twentyfold, and their changes between like cases by 106%, which missed. The worst are its only two of transition metals: Ti(NMe2)4 with NH3 is ten million times too slow, for no known reason, and Fe(CO)4 with H2, which changes spin, 20,000 times too fast. Its 20 activation energies are off by 7 kJ/mol (42%), which missed. In that order CCSD(T), which lacks that Ti case, is off by 6%, 16%, elevenfold, eightfold and 21%. Four more cases have no calculated rate. Nearly all the rates are of silanes and germanes, and none is of Mo, W, Ru, Rh or Ir, nor of an exchange between centres, a silylation, an addition to an oxo or a transfer of O.", "In 47 random cases with a rate, most of them small, a separate search from other random starts gave one over ten times higher in 1 (2%), by 300,000 times, and over ten times lower in 2.", "DFT refines only the potential's lowest saddle for a stage, unless that fails. "], "molecules": {"WH2Cp2": {"spin": "singlet", "reacting_bonds": ["W–H 1.70 Å, order 0.90"], "charges_e": ["W +0.17"], "dipole_D": 1.55, "symmetry_number": 2}, "(CH3)3CNH2": {"spin": "singlet", "reacting_bonds": ["H–N 1.02 Å, order 0.99"], "dipole_D": 1.29, "symmetry_number": 1}, "WH((CH3)3CNH)Cp2": {"spin": "singlet", "reacting_bonds": ["W–N 2.05 Å, order 1.02"], "charges_e": ["W +0.31"], "dipole_D": 1.95, "symmetry_number": 1}, "H2": {"spin": "singlet", "reacting_bonds": ["H–H 0.76 Å, order 1.00"], "dipole_D": 0.0, "symmetry_number": 2}}, "reaction_enthalpy_at_298_K_kJ_mol": {"ωB97M-V": 54.5, "PW6B95-D3(BJ)": 48.5, "PBE0-D3(BJ)": 59.7, "r²SCAN-D4": 50.8, "range": "11.2 kJ/mol, 21% of their mean size", "signs": "agree"}, "of_which_zero_point_kJ_mol": -20.5, "reaction_entropy_at_298_K_J_mol_K": -63.7, "ωB97M-V_reaction_free_energy_at_1_bar_kJ_mol": {"100 °C": 78.7, "200 °C": 85.3, "300 °C": 91.5, "400 °C": 97.5}, "paths": [{"whole_spin": "singlet", "tries": 248, "path": "The lowest found. A lower one may exist.", "stages": [{"saddle_between": "the reactants' complex and the products' complex, by descents in DFT", "imaginary_mode_cm-1": "543i", "enthalpy_over_the_free_reactants_at_298_K_kJ_mol": {"ωB97M-V": 267.6, "PW6B95-D3(BJ)": 264.3, "PBE0-D3(BJ)": 262.3, "r²SCAN-D4": 258.0, "range": "9.6 kJ/mol, 4% of their mean size", "signs": "agree"}, "of_which_zero_point_kJ_mol": -3.8, "entropy_at_298_K_J_mol_K": -180.5, "parting": ["W–H 2.49 Å, order 0.72", "H–N 1.06 Å, order 0.78"], "forming": ["W–N 2.23 Å, order 0.45", "H–H 1.55 Å, order 0.27"], "other_bonds_between_the_two": ["W–H 2.50 Å, order 0.14"], "charge_on_the_first_reactants_atoms_e": -0.14, "structure_Å": "W 0.00 0.00 0.00; C -0.12 1.08 -2.37; H -0.34 2.14 -2.54; C -1.09 0.07 -1.98; H -2.17 0.16 -2.05; C -0.37 -1.18 -1.83; H -0.80 -2.18 -1.77; C 1.02 -0.84 -1.89; H 1.84 -1.54 -1.86; C 1.14 0.55 -2.31; H 2.08 1.10 -2.38; C 1.89 -0.10 1.56; H 2.76 0.53 1.42; C 0.75 0.22 2.29; H 0.62 1.15 2.84; C -0.24 -0.80 2.07; H -1.21 -0.87 2.56; C 0.34 -1.81 1.22; H -0.09 -2.78 0.99; C 1.65 -1.34 0.88; H 2.37 -1.87 0.27; H 1.38 2.08 0.08; H -1.51 -0.70 0.18; C -1.83 2.25 2.78; H -0.93 2.82 3.05; H -1.70 1.21 3.08; H -2.67 2.67 3.37; C -2.14 2.38 1.29; C -2.42 3.85 0.96; H -2.65 3.98 -0.11; H -3.28 4.23 1.53; H -1.55 4.48 1.20; C -3.35 1.52 0.92; H -3.57 1.60 -0.16; H -4.24 1.84 1.48; H -3.15 0.46 1.13; N -0.97 1.95 0.47; H -0.02 2.42 0.64; H -1.16 2.28 -0.47"}]}], "rates": {"°C": [100, 200, 300, 400], "log10_rate_constant_cm3_per_molecule_and_s": {"ωB97M-V": [-53.3, -45.3, -40.0, -36.3], "PW6B95-D3(BJ)": [-52.8, -44.9, -39.7, -36.0], "PBE0-D3(BJ)": [-52.5, -44.7, -39.5, -35.9], "r²SCAN-D4": [-51.9, -44.2, -39.1, -35.5], "range": [1.4, 1.1, 0.9, 0.8]}, "ωB97M-V_log10_chance_per_collision": [-43.7, -35.8, -30.6, -26.9], "ωB97M-V_limited_at_300_°C_by": "a saddle", "ωB97M-V_tunnelling_factor_at_the_highest_saddle": [1.2, 1.1, 1.1, 1.1]}, "run_times": ["search over shapes, conformers and spins, with the learned potential OrbMol-v2, 3 runs (2 to 23 atoms): 12 to 240 s each on 4 vCPUs (AMD EPYC, Intel Xeon).", "ωB97X-D3(BJ) relaxations and vibrations, and single points in four functionals, in PySCF (23 atoms): 2,770 s on 8 vCPUs (Intel Xeon).", "ωB97X-D3(BJ) relaxations and vibrations, and single points in four functionals, in PySCF, 2 runs (2 to 16 atoms): 8 to 340 s each on 4 vCPUs (AMD EPYC).", "search over shapes, conformers and spins, with the learned potential OrbMol-v2 (37 atoms): 305 s on 16 vCPUs (Intel Xeon).", "ωB97X-D3(BJ) relaxations and vibrations, and single points in four functionals, in PySCF (37 atoms): 11,995 s on 16 vCPUs (Intel Xeon).", "search for a reaction's path, with the learned potential OrbMol-v2, 2 runs (39 atoms): 2,656 to 2,667 s each on 16 vCPUs (Intel Xeon).", "ωB97X-D3(BJ) saddle search and vibrations, and single points in four functionals, in PySCF (39 atoms): 17,030 s on 16 vCPUs (AMD EPYC)."]}